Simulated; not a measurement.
{"reaction": "Ni(acac)2 + Si2H6 → Ni(SiH3)(acac) + SiH3OC(CH3)(CHC(CH3)(O))", "what": "Silylation in the gas: acac on Ni changes places with SiH3 on the Si of Si2H6.", "abbreviations": {"acac": "acetylacetonate, C5H7O2"}, "about": "One reaction of two uncharged molecules in the gas. The first is a precursor for atomic layer or chemical vapour deposition, a fragment of one or the product of its earlier exchanges, and the other a co-reactant, etchant, by-product or radical that it may meet. Such reactions run where doses overlap, and are only analogues of those on a surface. The reaction was listed by rule, so the same pair may react faster in another way, and its molecules may never have been made. Each is taken as a monomer, though some, such as BH3 and many of Al's, dimerise. Formulas show which atoms are joined, and no multiple bonds.", "method": {"program": "PySCF 2.15.1, in Gaussian basis sets with density fitting. Elements beyond Kr have scalar-relativistic core potentials, and lighter ones no relativity.", "search": "The learned potential OrbMol-v2 searched each molecule's shapes, conformers and spins. It sought the path from random guesses with the bonds half made, and by drawing the free molecules together, and followed each saddle down on both sides. Isomers of one complex are taken to interconvert freely.", "structures": "The lowest few forms of each molecule and the lowest path's saddles were relaxed in ωB97X-D3(BJ), in def2-TZVP with def2-SVP on C and H. So were that path's intermediates, and the reactants' complex and the deepest one where the potential binds them by over 34 kJ/mol, in one whole spin. That functional also gave the harmonic vibrations (by finite differences), the dipoles, the Mayer bond orders and the Hirshfeld charges, whose free atoms are spherical, spin-restricted Hartree–Fock ones.", "energies": "Single points on those structures in def2-TZVPD, with no counterpoise correction. ωB97M-V is the main method, and each molecule has the spin that is lowest in it. Open shells are unrestricted, and so is a singlet saddle, pair's complex or molecule with a partly filled d shell, where ωB97X-D3(BJ) finds that lower. Those states were tested for stability only in that functional, from which the others start. The d⁰ molecules of Cr, Ru and Os were tested too, unless a doubt says otherwise, but are taken as open shells only where all four functionals prefer that by 8 kJ/mol or more, since exact exchange favours it. Other singlet molecules are restricted and untested. r²SCAN has no exact exchange, and usually puts barriers too low. Spin–orbit coupling is left out, but for the levels of free O, OH and halogen atoms, which are from separate first-order PBE0 runs in our DFT code.", "thermal_terms": "Ideal gases at 1 bar, of rigid rotors with unscaled harmonic vibrations, each in one conformer. The entropy of modes under about 100 cm⁻¹ is damped by Grimme's formula. All the methods share these terms.", "rates": "Transition-state theory from the free reactants over each saddle, with Eckart's tunnelling. That is in series with their meeting, as hard spheres 5 Å across, and with the products' parting, by detailed balance with such a meeting (or for a single product, with its falling apart at kT/h). They're forward rates, in the limit of high pressure, with any complex in a steady state. An error of 10 kJ/mol changes one eightfold at 300 °C. The shared entropies' error can be tenfold too, and isn't in the spread."}, "known_errors": ["Against measurements on small molecules, ωB97M-V missed three of our five marks. Its reaction enthalpies are off by 7 kJ/mol on average (8%) in 27 cases with no transition metal, which passed, and by 20 (24%) in 14 with one, which missed. Its 16 rates of abstraction are off threefold on average, which passed. Its 12 other rates are off twentyfold, and their changes between like cases by 106%, which missed. The worst are its only two of transition metals: Ti(NMe2)4 with NH3 is ten million times too slow, for no known reason, and Fe(CO)4 with H2, which changes spin, 20,000 times too fast. Its 20 activation energies are off by 7 kJ/mol (42%), which missed. In that order CCSD(T), which lacks that Ti case, is off by 6%, 16%, elevenfold, eightfold and 21%. Four more cases have no calculated rate. Nearly all the rates are of silanes and germanes, and none is of Mo, W, Ru, Rh or Ir, nor of an exchange between centres, a silylation, an addition to an oxo or a transfer of O.", "In 47 random cases with a rate, most of them small, a separate search from other random starts gave one over ten times higher in 1 (2%), by 300,000 times, and over ten times lower in 2.", "DFT refines only the potential's lowest saddle for a stage, unless that fails. "], "molecules": {"Ni(acac)2": {"spin": "triplet", "other_spins_over_it_kJ_mol": {"singlet": {"ωB97M-V": 2.5, "PW6B95-D3(BJ)": -3.7, "PBE0-D3(BJ)": 3.9, "r²SCAN-D4": -16.6}}, "reacting_bonds": ["Ni–O 1.93 Å, order 0.53; summed over that group's 2 donor atoms, 1.03"], "charges_e": ["Ni +0.42"], "dipole_D": 0.79, "symmetry_number": 2}, "Si2H6": {"spin": "singlet", "reacting_bonds": ["Si–Si 2.33 Å, order 0.95"], "charges_e": ["Si +0.20"], "dipole_D": 0.0, "symmetry_number": 6}, "Ni(SiH3)(acac)": {"spin": "triplet", "other_spins_over_it_kJ_mol": {"singlet, as one determinant that mixes spins (⟨S²⟩ is 0.59 in ωB97M-V), so the pure spin's gap can be twice this": {"ωB97M-V": 34.9, "PW6B95-D3(BJ)": 33.3, "PBE0-D3(BJ)": 38.5, "r²SCAN-D4": 31.2}}, "reacting_bonds": ["Ni–Si 2.33 Å, order 0.97"], "charges_e": ["Ni +0.29"], "dipole_D": 4.27, "symmetry_number": 1}, "SiH3OC(CH3)(CHC(CH3)(O))": {"spin": "singlet", "reacting_bonds": ["Si–O 1.70 Å, order 0.90; summed over that group's 2 donor atoms, 1.13"], "charges_e": ["Si +0.35"], "dipole_D": 3.84, "symmetry_number": 1}}, "reaction_enthalpy_at_298_K_kJ_mol": {"ωB97M-V": 102.3, "PW6B95-D3(BJ)": 105.1, "PBE0-D3(BJ)": 111.9, "r²SCAN-D4": 109.3, "range": "9.6 kJ/mol, 9% of their mean size", "signs": "agree"}, "of_which_zero_point_kJ_mol": 3.2, "reaction_entropy_at_298_K_J_mol_K": 29.7, "ωB97M-V_reaction_free_energy_at_1_bar_kJ_mol": {"100 °C": 91.4, "200 °C": 88.8, "300 °C": 86.3, "400 °C": 83.9}, "paths": [{"whole_spin": "triplet", "tries": 176, "path": "The lowest found. A lower one may exist.", "stages": [{"saddle_between": "the reactants' complex and the products' complex, by descents on the potential, whose saddle is like this one", "imaginary_mode_cm-1": "142i", "enthalpy_over_the_free_reactants_at_298_K_kJ_mol": {"ωB97M-V": 80.3, "PW6B95-D3(BJ)": 80.0, "PBE0-D3(BJ)": 87.2, "r²SCAN-D4": 73.4, "range": "13.8 kJ/mol, 17% of their mean size", "signs": "agree"}, "of_which_zero_point_kJ_mol": 8.6, "entropy_at_298_K_J_mol_K": -192.1, "parting": ["Ni–O 2.03 Å, order 0.26; summed over that group's 2 donor atoms, 0.64", "Si–Si 2.74 Å, order 0.47"], "forming": ["Ni–Si 2.44 Å, order 0.62", "Si–O 1.83 Å, order 0.61"], "other_bonds_between_the_two": ["Ni–Si 2.71 Å, order 0.23"], "charge_on_the_first_reactants_atoms_e": 0.17, "spin_on_them": 1.86, "structure_Å": "Ni 0.00 0.00 0.00; C -3.20 2.94 0.46; H -4.30 2.86 0.55; H -2.79 3.45 1.34; H -2.95 3.54 -0.42; C -2.57 1.58 0.34; O -1.25 1.54 0.45; C -3.32 0.45 0.19; H -4.40 0.57 0.18; C -2.83 -0.91 0.09; C -3.87 -2.00 -0.01; H -4.54 -1.96 0.86; H -3.38 -2.98 -0.08; H -4.49 -1.83 -0.91; O -1.63 -1.25 0.08; C 0.63 1.02 -4.04; H 0.85 2.08 -3.82; H 1.34 0.65 -4.79; H -0.39 0.97 -4.43; C 0.71 0.24 -2.74; O -0.14 0.60 -1.86; C 1.65 -0.78 -2.61; H 2.29 -0.99 -3.46; C 1.83 -1.60 -1.46; C 2.85 -2.72 -1.52; H 2.37 -3.66 -1.19; H 3.28 -2.85 -2.52; H 3.65 -2.49 -0.80; O 1.21 -1.49 -0.37; Si 1.96 1.14 0.89; H 2.26 2.47 1.50; H 3.00 0.91 -0.14; H 2.18 0.15 2.00; Si 0.00 2.70 -0.23; H -0.95 3.26 -1.24; H 1.29 2.83 -0.99; H 0.08 3.65 0.91"}], "lowest_complexes_found": [{"what": "the reactants' complex", "enthalpy_over_the_free_reactants_at_298_K_kJ_mol": {"ωB97M-V": -25.2, "PW6B95-D3(BJ)": -25.3, "PBE0-D3(BJ)": -22.3, "r²SCAN-D4": -25.8, "range": "3.5 kJ/mol, 14% of their mean size", "signs": "agree"}, "entropy_at_298_K_J_mol_K": -164.7, "parting": ["Ni–O 1.94 Å, order 0.48; summed over that group's 2 donor atoms, 1.00", "Si–Si 2.32 Å, order 0.93"], "forming": ["Ni–Si 3.07 Å, order 0.12", "Si–O 3.07 Å, order 0.02"], "other_bonds_between_the_two": ["Ni–H 2.02 Å, order 0.15"], "charge_on_the_first_reactants_atoms_e": 0.02, "spin_on_them": 1.96}]}], "rates": {"°C": [100, 200, 300, 400], "log10_rate_constant_cm3_per_molecule_and_s": {"ωB97M-V": [-27.7, -25.2, -23.5, -22.3], "PW6B95-D3(BJ)": [-27.7, -25.2, -23.5, -22.3], "PBE0-D3(BJ)": [-28.7, -26.0, -24.1, -22.8], "r²SCAN-D4": [-26.8, -24.4, -22.9, -21.8], "range": [1.9, 1.6, 1.2, 1.0]}, "ωB97M-V_log10_chance_per_collision": [-18.2, -15.7, -14.1, -12.9], "ωB97M-V_limited_at_300_°C_by": "a saddle", "ωB97M-V_tunnelling_factor_at_the_highest_saddle": [1.0, 1.0, 1.0, 1.0]}, "doubts": ["Some of these results are doubtful; see the notes after them."], "notes_on_the_results": {"doubts": ["Ni(acac)2 is lower as a singlet in PW6B95-D3(BJ) (4 kJ/mol) and r²SCAN-D4 (17 kJ/mol), but every method's values are for the triplet."]}, "run_times": ["search over shapes, conformers and spins, with the learned potential OrbMol-v2 (29 atoms): 203 s on 16 vCPUs (AMD EPYC).", "ωB97X-D3(BJ) relaxations and vibrations, and single points in four functionals, in PySCF (29 atoms): 9,470 s on 16 vCPUs (AMD EPYC).", "search over shapes, conformers and spins, with the learned potential OrbMol-v2, 3 runs (8 to 19 atoms): 16 to 99 s each on 4 vCPUs (AMD EPYC, Intel Xeon).", "ωB97X-D3(BJ) relaxations and vibrations, and single points in four functionals, in PySCF (8 atoms): 60 s on 4 vCPUs (AMD EPYC).", "ωB97X-D3(BJ) relaxations and vibrations, and single points in four functionals, in PySCF, 2 runs (18 to 19 atoms): 952 to 7,507 s each on 8 vCPUs (AMD EPYC, Intel Xeon).", "search for a reaction's path, with the learned potential OrbMol-v2, 2 runs (37 atoms): 2,391 to 2,823 s each on 16 vCPUs (AMD EPYC).", "ωB97X-D3(BJ) saddle search and vibrations, and single points in four functionals, in PySCF (37 atoms): 12,531 s on 32 vCPUs (AMD EPYC).", "ωB97X-D3(BJ) relaxation of a complex, its vibrations, and single points in four functionals, in PySCF (37 atoms): 15,609 s on 32 vCPUs (AMD EPYC)."]}